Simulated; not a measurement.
{"formula": "TiZnAl", "space_group": "Imma", "property": "plasma frequency and Fermi velocity", "method": {"name": "r²SCAN", "program": "The DFT code and BoltzTraP2 26.3.1", "known_error": "In our tests on 28 metals, its plasma frequencies missed the measured ones by 13% in the median and were mostly too high, most of all in the magnets Fe and FeSn, at 1.7 and 2.6 times the measured."}, "notes": ["BoltzTraP2 interpolated the bands from 860 irreducible k-points. The sums over the Fermi surface are at 300 K, without spin–orbit coupling, averaged over magnetic domains. The plasma frequency is Drude's, unscreened. All electrons are taken to have one mean free path λ, which isn't calculated. Correlations that make electrons heavier are left out.", "These are the figures of the magnetic order that is given, and can change much with that order.", "The remaining notes are on the crystal's structure and ground state.", "r²SCAN can give a metal moments that are too large, or that the real one lacks, and can choose the wrong order."], "caution": "The crystal's structure or ground state is in some doubt; see the notes after the results.", "values": {"plasma_frequency_eV": 2.85, "rms_fermi_velocity_1e5_m_per_s": 3.25, "resistivity_times_mean_free_path_1e-16_ohm_m2": 21.2, "lowest_plasma_frequency_eV": 2.73, "highest_plasma_frequency_eV": 2.95, "resistivity_times_mean_free_path_along_best_axis_1e-16_ohm_m2": 18.4, "resistivity_times_mean_free_path_along_worst_axis_1e-16_ohm_m2": 24.6}, "structure": {"cell": {"a": 4.969, "b": 5.154, "c": 7.13}, "sites": [["Ti", "4e", 0, 0.25, 0.6301], ["Zn", "4c", 0.25, 0.25, 0.25], ["Al", "4a", 0, 0, 0]], "relaxed_in": "r²SCAN", "starting_structure": "a guess, made by putting other elements into another crystal's structure, and relaxing or resizing it with learned potentials"}, "ground_state": {"method": "r²SCAN", "program": "dft", "energy_above_hull_meV_per_atom": 18, "magnetic_order": "antiferromagnetic", "kind_of_order_is_decided_in_this_method": false}, "notes_on_the_results": {"notes": ["The plasma frequency is 2.95 eV along a, 2.86 along c and 2.73 along b, with a root mean square of 2.85. On their own k-mesh, these sums have 0.45 states per eV and atom at the Fermi level.", "The resistivity times λ is 18.4 × 10⁻¹⁶ Ω m² along a, 21.4 along c and 24.6 along b, with a harmonic mean of 21.2.", "The remaining notes are on the crystal's structure and ground state.", "The magnetic order is undecided, since the lowest states are too close to rank with confidence.", "In its magnetic order, a distortion strains the crystal by up to 0.5% and shifts atoms by up to 0.02 Å, which is averaged out in the structure that is given."]}, "run_times": {"this_property": ["r²SCAN single point with band energies, 5 runs (12 atoms, 500 k-points, spin-polarised): from 21 s (bands at 134 k-points) to 42 s (bands at 860 k-points) on 16 vCPUs (AMD EPYC), summing to 2.6 min.", "BoltzTraP2, band interpolation and Boltzmann transport, 3 runs (12 atoms, 10 bands): from 5 s (134 irreducible k-points) to 7 s (860 irreducible k-points) on 4 vCPUs (AMD EPYC), summing to 17 s.", "Together these used 43 vCPU-minutes."]}}